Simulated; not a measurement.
{"subject": "Segregation of Cu to the Σ5 (210)[001] symmetric tilt boundary of Al (fcc)", "series": ["Guests at the Σ5 (210)[001] symmetric tilt boundary of Al (fcc), in which the guest changes", "Cu at the grain boundaries of Al (fcc), in which the boundary changes", "Cu at the Σ5 (210)[001] symmetric tilt boundary of fcc metals, in which the host changes"], "method": "Plane-wave PAW r²SCAN, at a cutoff of 450 eV, with no spin–orbit coupling, zero-point energy or entropy. The periodic cell has 160 sites and one guest for every 0.89 nm² of the boundary, 8.9 Å from its images. Its size is fixed, and its second boundary, whose atoms are held, is 14.8 Å away. The learned potential PET-MAD proposed forms at the boundary from 20 starts. r²SCAN relaxed 7 of those forms, mostly the likeliest to be lowest. The perfect crystal, in a cell of 256 sites, was searched likewise. The starts had the guest both on sites and in holes, and an atom that it replaces goes to the perfect crystal. A guest beside a vacancy wasn't tried, and a large one may lie lower there. Relaxations ran to 0.015 eV/Å, looser than the program's default, on 4 k-points with a Gaussian smearing of 0.25 eV. Each energy is a single point on 21 k-points, at a smearing of 0.15 eV, with a search for lower electronic states, extrapolated to no smearing. In those the program solves a few k-points and interpolates to the rest, which isn't its default, and the search's trials take a coarser mesh. The other cells' meshes are about as dense. The other methods are such single points on r²SCAN's lowest structures, scaled to their own volume of Al: PBEsol (360 eV, lengths × 1.0048) and RPBE (360 eV, lengths × 1.0177). Neighbours are an element's atoms up to 1.25 times as far as its nearest. A Bader charge is left out where the program warned that the basins are ill-defined. A segregation energy is a form's energy less that of the guest's lowest form in the perfect crystal, so a negative one means that the boundary binds it. Whether the guest would dissolve or precipitate isn't tested.", "known_errors": "In our tests on 14 cases in metals, twice the area moved the lowest segregation energy by 0.04 eV on average (6% of the mean size, and at most 0.20 eV), and the change in the work of separation by 0.05 eV on average (5% of the mean size, and at most 0.39 eV). Harder searches on other potentials found a form over 0.05 eV lower, in the bulk or at the boundary, in none of 40 random cases, and on the faces in 1 of 40.", "lab_check": "This sort missed its lab check, of segregation energies in metals. Differences between guests' enthalpies in one metal were off by 0.43 eV, or 139% of their measured size. The median of three of our higher-energy boundaries stood for a polycrystal. Ours is the lowest site's energy at 0 K, while a measurement is made hot, and averages over many sites.", "clean_boundary": {"method": "r²SCAN", "crystal": "fcc", "sigma": 5, "disorientation_deg": 36.87, "energy_J_m2": 0.65, "excess_volume_A": 0.49, "work_of_separation_J_m2": 1.67, "roomiest_hole_radius_A": 2.34, "roomiest_hole_radius_in_the_bulk_A": 2.0, "repeat_in_coincidence_cells": 1, "found_by": "A search of 1,592 trials on interatomic potentials, ranked by the learned PET-MAD, varied the grains' slide, the boundary's number of atoms and its repeat, at the crystal's composition. r²SCAN relaxed the lowest candidates, and this is the lowest of those that ended soundly, or the simplest that ties with it."}, "in_the_perfect_crystal": [{"form": "in place of Al", "r²SCAN": {"site_without_the_guest": {"neighbours": "12 Al at a mean 2.82 Å", "Voronoi_volume_A3": 15.9}, "guest_to_neighbours_A": {"Al": [2.78, 2.78, 2.78, 2.78, 2.78, 2.78, 2.78, 2.78, 2.78, 2.78, 2.78, 2.78]}, "guest_Voronoi_volume_A3": 15.2, "largest_move_of_the_host_A": 0.04, "guest_Bader_charge_e": -0.78}}, {"form": "interstitial", "r²SCAN": {"nearest_site_of_the_clean_cell_A": 1.99, "guest_to_neighbours_A": {"Al": [2.3, 2.3, 2.3, 2.3, 2.3, 2.3]}, "guest_Voronoi_volume_A3": 12.1, "largest_move_of_the_host_A": 0.31, "guest_Bader_charge_e": -3.14, "above_the_lowest_eV": 1.73}}], "at_the_boundary": [{"form": "interstitial, on the plane", "such_places_per_nm2": 5.61, "r²SCAN": {"nearest_site_of_the_clean_cell_A": 2.25, "guest_to_neighbours_A": {"Al": [2.43, 2.43, 2.52, 2.52, 2.52, 2.52, 2.59, 2.74, 2.75]}, "guest_Voronoi_volume_A3": 13.2, "largest_move_of_the_host_A": 0.19, "segregation_energy_eV": -0.57}}, {"form": "in place of Al, 1.3 Å from the plane", "such_places_per_nm2": 11.21, "r²SCAN": {"site_without_the_guest": {"neighbours": "10 Al at a mean 2.80 Å", "Voronoi_volume_A3": 16.9}, "guest_to_neighbours_A": {"Al": [2.45, 2.57, 2.58, 2.58, 2.59, 2.7, 2.7, 2.84, 2.84]}, "guest_Voronoi_volume_A3": 14.9, "largest_move_of_the_host_A": 0.24, "segregation_energy_eV": -0.29}}, {"form": "in place of Al, 2.0 Å from the plane", "such_places_per_nm2": 11.21, "r²SCAN": {"site_without_the_guest": {"neighbours": "11 Al at a mean 2.85 Å", "Voronoi_volume_A3": 17.5}, "guest_to_neighbours_A": {"Al": [2.62, 2.69, 2.69, 2.7, 2.7, 2.7, 2.7, 2.71, 2.76, 3.11, 3.12]}, "guest_Voronoi_volume_A3": 15.9, "largest_move_of_the_host_A": 0.17, "segregation_energy_eV": -0.03}}, {"form": "on a site of Al, whose atom it has pushed into a hole, 2.0 Å from the plane", "such_places_per_nm2": 11.21, "r²SCAN": {"site_without_the_guest": {"neighbours": "11 Al at a mean 2.85 Å", "Voronoi_volume_A3": 17.5}, "guest_off_that_site_A": 0.55, "guest_to_neighbours_A": {"Al": [2.4, 2.47, 2.59, 2.6, 2.64, 2.65, 2.67, 2.69]}, "guest_Voronoi_volume_A3": 14.5, "largest_move_of_the_host_but_for_the_pushed_atom_A": 0.38, "segregation_energy_eV": -0.01}}, {"form": "in place of Al, 3.8 Å from the plane (the tightest site)", "such_places_per_nm2": 11.21, "r²SCAN": {"site_without_the_guest": {"neighbours": "12 Al at a mean 2.82 Å", "Voronoi_volume_A3": 15.9}, "guest_to_neighbours_A": {"Al": [2.69, 2.71, 2.74, 2.74, 2.75, 2.75, 2.75, 2.79, 2.85, 2.86, 2.86, 2.87]}, "guest_Voronoi_volume_A3": 15.2, "largest_move_of_the_host_A": 0.07, "segregation_energy_eV": 0.0}}, {"form": "in place of Al, 2.9 Å from the plane", "such_places_per_nm2": 11.21, "r²SCAN": {"site_without_the_guest": {"neighbours": "12 Al at a mean 2.84 Å", "Voronoi_volume_A3": 16.1}, "guest_to_neighbours_A": {"Al": [2.65, 2.65, 2.69, 2.72, 2.72, 2.75, 2.76, 2.8, 2.8, 2.88, 2.89, 3.22]}, "guest_Voronoi_volume_A3": 15.2, "largest_move_of_the_host_A": 0.15, "segregation_energy_eV": 0.01}}, {"form": "in place of Al, on the plane (the roomiest site)", "such_places_per_nm2": 5.61, "r²SCAN": {"site_without_the_guest": {"neighbours": "12 Al at a mean 2.97 Å", "Voronoi_volume_A3": 19.2}, "guest_off_that_site_A": 0.43, "guest_to_neighbours_A": {"Al": [2.6, 2.61, 2.71, 2.72, 2.78, 2.79, 3.06, 3.2, 3.21, 3.22]}, "guest_Voronoi_volume_A3": 18.2, "largest_move_of_the_host_A": 0.1, "segregation_energy_eV": 0.4}}], "lowest_form": {"segregation_energy_eV": {"r²SCAN": -0.57, "PBEsol": -0.61, "RPBE": -0.47}, "agreement": "The methods agree on the sign. In r²SCAN, PBEsol and RPBE the boundary binds the guest. They span 0.14 eV, or 23% of the largest."}, "cohesion": {"method": "The cell is parted at the weakest cut that was found for the clean boundary (others may be as weak) by 13 Å of vacuum, with a dipole correction, and relaxed. The change in the work of separation is the guest's energy on the faces less that in its lowest form at the boundary (Rice and Wang's measure), so a positive one strengthens it and a negative one embrittles it. This is ideal brittle parting, with no plasticity, and it matters only as far as the guest gathers there. r²SCAN relaxed 4 of the potential's forms on the faces.", "lab_check": "This sort passed its lab check, of the sign of a guest's effect on cohesion in metals. Most of those measurements are loose, and the size of the change is unchecked.", "with_the_guest_in_its_lowest_form_on_or_just_under_either_face": {"form": "added, 0.4 Å beyond the outermost plane of a face", "r²SCAN": {"guest_to_neighbours_A": {"Al": [2.44, 2.47, 2.47, 2.52, 2.6, 2.6]}, "largest_move_of_the_host_A": 0.21, "guest_Bader_charge_e": -1.74, "change_in_work_function_eV": 0.0, "segregation_energy_eV": -0.19}, "change_in_work_of_separation_eV_per_guest": {"r²SCAN": 0.39, "PBEsol": 0.43, "RPBE": 0.27}, "at_this_coverage": {"r²SCAN": {"J_m2": 0.07, "percent_of_the_clean_work": 4.2}}, "agreement": "The methods agree on the sign. In r²SCAN, PBEsol and RPBE it raises the work of separation of the boundary. They span 0.16 eV, or 37% of the largest."}, "with_the_guest_left_where_that_cut_finds_it": "the same form"}, "structure": {"about": "The lowest form at the boundary, relaxed in r²SCAN, in Å, from the guest outwards. The boundary is normal to z.", "cell": [[9.987, 4.466, 0.0], [0.0, 8.932, 0.0], [0.0, 0.0, 29.565]], "atoms": "Cu 0.00 0.00 0.00; Al 0.00 1.12 -2.15; Al 0.00 1.15 2.14; Al 2.04 -0.71 1.30; Al -2.04 -0.71 1.30; Al 2.03 -0.73 -1.31; Al -2.03 -0.73 -1.31; Al 0.01 -2.59 -0.01; Al -1.94 1.94 0.00; Al 1.95 1.94 -0.01; Al 0.00 -1.60 2.94; Al 0.00 -1.62 -2.96; Al 0.00 3.75 -1.29; Al -0.01 3.77 1.28; Al 2.00 0.22 3.86; Al -2.01 0.22 3.86; Al 2.00 0.19 -3.88; Al -2.01 0.19 -3.88; Al -1.99 -3.35 1.99; Al 1.99 -3.35 1.99; Al 1.98 -3.38 -2.00; Al -1.99 -3.38 -2.00; Al 2.00 2.86 -2.93; Al -2.01 2.86 -2.93; Al 3.98 1.09 -1.95; Al 2.00 2.88 2.92; Al -2.01 2.88 2.92; Al 3.98 1.12 1.95; Al -3.98 1.09 -1.95; Al -3.98 1.12 1.95; Al -3.97 -2.49 -0.01; Al 3.98 -2.48 -0.01; Al 0.00 2.01 4.77; Al 0.00 1.99 -4.78; Al 4.02 -1.59 2.93; Al -4.02 -1.59 2.93; Al 4.01 -1.62 -2.94; Al -4.02 -1.62 -2.94; Al 3.99 3.78 -1.28; Al 3.98 3.80 1.27; Al 0.00 -0.69 5.62; Al 0.00 -0.71 -5.64; Al 2.00 -2.47 4.72; Al -2.00 -2.47 4.72; Al 2.00 -2.50 -4.73; Al -2.00 -2.50 -4.74; Al 0.00 -4.25 3.86; Al 0.00 -4.27 -3.88; Al 3.98 1.99 4.71; Al -3.99 1.97 -4.72; Al 3.99 1.97 -4.72; Al -3.99 1.99 4.71; Al -4.00 -5.13 1.27; Al -3.99 -5.16 -1.28; Al 2.00 1.11 6.51; Al -2.01 1.11 6.51; Al 2.00 1.09 -6.53; Al -2.01 1.09 -6.53; Al 4.00 -0.69 5.61; Al -4.00 -0.69 5.61; Al 4.00 -0.70 -5.63; Al -4.00 -0.71 -5.63; Al -4.00 -4.23 3.85; Al -4.00 -4.26 -3.87; Al 2.00 3.78 5.61; Al 2.00 3.76 -5.63; Al 4.00 4.67 -3.87; Al 4.00 4.70 3.85; Al 0.00 -3.36 6.51; Al 0.00 -3.38 -6.53; Al 1.99 -1.57 7.40; Al -2.00 -1.57 7.40; Al 1.99 -1.59 -7.42; Al -2.00 -1.58 -7.42; Al -2.01 -5.15 5.61; Al -2.01 -5.17 -5.63; Al -0.01 2.90 7.41; Al -0.01 2.89 -7.43; Al -0.01 0.21 8.30; Al -0.01 0.21 -8.31; Al -4.00 -3.35 6.50; Al -4.00 -3.37 -6.52; Al 3.99 2.90 7.40; Al 3.99 2.88 -7.41; Al 3.99 0.21 8.30; Al -4.00 0.21 8.30; Al 3.99 0.21 -8.31; Al -4.00 0.21 -8.31; Al 4.00 5.58 6.50; Al 4.00 5.56 -6.52; Al -0.01 -2.46 9.19; Al -0.01 -2.46 -9.21; Al -2.01 -4.25 8.29; Al -2.00 -4.26 -8.31; Al 1.99 2.01 9.19; Al -2.01 2.01 9.19; Al 1.99 2.01 -9.21; Al -2.01 2.01 -9.21; Al 1.99 4.68 8.29; Al 1.99 4.67 -8.31; Al 1.99 -0.67 10.08; Al -2.00 -0.67 10.08; Al 3.99 -2.46 9.19; Al 1.99 -0.67 -10.10; Al -4.00 -2.45 9.19; Al -2.01 -0.67 -10.10; Al 3.99 -2.46 -9.21; Al -4.00 -2.46 -9.20; Al -4.00 -6.04 7.39; Al -4.00 -6.05 -7.41; Al -0.01 3.80 10.09; Al -0.01 3.80 -10.11; Al -0.01 1.10 10.94; Al -0.01 1.10 -10.95; Al 3.99 3.79 10.08; Al 3.99 3.79 -10.10; Al 1.99 -3.37 10.94; Al -2.00 -3.37 10.94; Al 1.99 -3.36 -10.96; Al -2.01 -3.36 -10.96; Al 3.99 1.10 10.94; Al -4.00 1.10 10.94; Al 3.99 1.10 -10.96; Al -4.00 1.10 -10.96; Al -0.01 -1.55 11.87; Al -0.01 -1.54 -11.90; Al -4.00 -5.14 10.08; Al -4.00 -5.14 -10.10; Al 1.99 2.92 11.87; Al -2.01 2.92 11.87; Al 1.99 2.92 -11.90; Al -2.00 2.92 -11.90; Al 3.99 -1.55 11.87; Al -4.00 -1.55 11.87; Al 3.99 -1.54 -11.90; Al -4.00 -1.54 -11.90; Al 1.99 0.22 12.80; Al -2.00 0.22 12.80; Al 1.99 0.22 -12.83; Al -2.00 0.22 -12.83; Al -0.01 -4.24 12.80; Al -0.01 -4.24 -12.83; Al -0.01 2.02 13.50; Al -0.01 2.02 -13.52; Al 1.99 -2.45 13.50; Al -2.00 -2.45 13.50; Al 1.99 -2.45 -13.52; Al -2.00 -2.45 -13.52; Al -4.00 -4.24 12.80; Al -4.00 -4.24 -12.83; Al 3.99 4.69 12.80; Al 3.99 2.02 13.50; Al -4.00 2.02 13.50; Al 3.99 4.69 -12.83; Al 3.99 2.02 -13.52; Al -4.00 2.02 -13.52; Al -0.01 -0.63 14.77; Al 3.99 -0.63 14.77; Al -4.00 -0.63 14.77; Al 1.99 3.84 14.77; Al -2.00 -5.09 14.77"}, "run_times": ["relaxations with the learned potential PET-MAD, which propose the guest's sites, 3 runs (160 to 256 atoms): 105 to 190 s each on 16 vCPUs (AMD EPYC, Intel Xeon).", "r²SCAN relaxation, 18 runs (160 to 257 atoms): 41 to 99 s each on 8 vCPUs (AMD EPYC).", "r²SCAN single point, with a search for lower electronic states, in the DFT code, 5 runs (160 to 257 atoms): 20 to 31 s each on one H200.", "PBEsol stresses of the perfect crystal, for its lattice, in the DFT code (1 atoms): 4 s on 16 vCPUs (AMD EPYC).", "PBEsol single point, with a search for lower electronic states, in the DFT code, 5 runs (160 to 256 atoms): 17 to 21 s each on one H200.", "RPBE stresses of the perfect crystal, for its lattice, in the DFT code (1 atoms): 4 s on 16 vCPUs (AMD EPYC).", "RPBE single point, with a search for lower electronic states, in the DFT code, 5 runs (160 to 256 atoms): 16 to 22 s each on one H200.", "r²SCAN single point, with a search for lower electronic states, in the DFT code, 9 runs (160 to 161 atoms): 187 to 301 s each on 16 vCPUs (AMD EPYC).", "PBEsol single point, with a search for lower electronic states, in the DFT code (161 atoms): 18 s on one H100.", "RPBE single point, with a search for lower electronic states, in the DFT code (161 atoms): 21 s on one H100."]}